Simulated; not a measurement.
{"reaction": "MoH2Cp2 + cyclo[OSiH2OSiH2OSiH2] → MoH(OSiH2OSiH2OSiH3)Cp2", "site": "cyclo[OSiH2OSiH2OSiH2] stands for a siloxane ring of three Si. The surface is silica.", "what": "Exchange, which opens the ring. It breaks Mo–H and Si–O, and makes Mo–O and Si–H.", "abbreviations": {"Cp": "cyclopentadienyl, C5H5"}, "about": "In area-selective deposition, unwanted growth often starts at a few sites or flaws of the surface that should stay bare. This is one first reaction at such a site, of a precursor, a fragment of one, an inhibitor, a co-reactant or a by-product. The second reactant is a small molecule that stands for one site of a surface, and its other groups only cap the bonds that would go on into the solid. It's free in the gas, so it lacks the solid's stiffness, crowding and neighbouring sites, and a cap that bends round and binds can set a value or a trend. Each molecule is taken as a monomer, though some dimerise, as many of Al's do. The entropies and rates are those of two free molecules, so they don't give a chance of sticking to a surface. The reaction was listed by rule, so the same pair may react faster in another way, and its molecules may never have been made. A complex may be held by a cap, and needn't be the lowest. Formulas show which atoms were joined at the start, and no multiple bonds.", "method": {"program": "PySCF 2.15.1, in Gaussian basis sets with density fitting. Elements beyond Kr have scalar-relativistic core potentials, and lighter ones no relativity.", "search": "The learned potential OrbMol-v2 searched each molecule's shapes, conformers and spins. It sought the path from random guesses with the bonds half made, and by drawing the free molecules together, and followed each saddle down on both sides. Isomers of one complex are taken to interconvert freely.", "structures": "The lowest few forms of each molecule and the lowest path's saddles were relaxed in ωB97X-D3(BJ), in def2-TZVP with def2-SVP on C and H. So were that path's intermediates, and the reactants' complex and the deepest one where the potential binds them by over 34 kJ/mol, in one whole spin. That functional also gave the harmonic vibrations (by finite differences), the dipoles, the Mayer bond orders and the Hirshfeld charges, whose free atoms are spherical, spin-restricted Hartree–Fock ones.", "energies": "Single points on those structures in def2-TZVPD, with no counterpoise correction. ωB97M-V is the main method, and each molecule has the spin that is lowest in it. Open shells are unrestricted, and so is a singlet saddle, pair's complex or molecule with a partly filled d shell, where ωB97X-D3(BJ) finds that lower. Those states were tested for stability only in that functional, from which the others start. The d⁰ molecules of Cr, Ru and Os were tested too, unless a doubt says otherwise, but are taken as open shells only where all four functionals prefer that by 8 kJ/mol or more, since exact exchange favours it. Other singlet molecules are restricted and untested. r²SCAN has no exact exchange, and usually puts barriers too low. Spin–orbit coupling is left out, but for the levels of free O, OH and halogen atoms, which are from separate first-order PBE0 runs in our DFT code.", "thermal_terms": "Ideal gases at 1 bar, of rigid rotors with unscaled harmonic vibrations, each in one conformer. The entropy of modes under about 100 cm⁻¹ is damped by Grimme's formula. All the methods share these terms.", "rates": "Transition-state theory from the free reactants over each saddle, with Eckart's tunnelling. That is in series with their meeting, as hard spheres 5 Å across, and with the products' parting, by detailed balance with such a meeting (or for a single product, with its falling apart at kT/h). They're forward rates, in the limit of high pressure, with any complex in a steady state. An error of 10 kJ/mol changes one eightfold at 300 °C. The shared entropies' error can be tenfold too, and isn't in the spread."}, "known_errors": ["Against measurements on small molecules, ωB97M-V missed three of our five marks. Its reaction enthalpies are off by 7 kJ/mol on average (8%) in 27 cases with no transition metal, which passed, and by 20 (24%) in 14 with one, which missed. Its 16 rates of abstraction are off threefold on average, which passed. Its 12 other rates are off twentyfold, and their changes between like cases by 106%, which missed. The worst are its only two of transition metals: Ti(NMe2)4 with NH3 is ten million times too slow, for no known reason, and Fe(CO)4 with H2, which changes spin, 20,000 times too fast. Its 20 activation energies are off by 7 kJ/mol (42%), which missed. In that order CCSD(T), which lacks that Ti case, is off by 6%, 16%, elevenfold, eightfold and 21%. Four more cases have no calculated rate. Nearly all the rates are of silanes and germanes, and none is of Mo, W, Ru, Rh or Ir, nor of an exchange between centres, a silylation, an addition to an oxo or a transfer of O.", "In 47 random cases with a rate, most of them small, a separate search from other random starts gave one over ten times higher in 1 (2%), by 300,000 times, and over ten times lower in 2.", "DFT refines only the potential's lowest saddle for a stage, unless that fails. ", "No site's model was checked against a measurement on a surface. So a small difference between two sites may be chance."], "molecules": {"MoH2Cp2": {"spin": "singlet", "reacting_bonds": ["Mo–H 1.67 Å, order 0.84"], "charges_e": ["Mo +0.35"], "dipole_D": 1.38, "symmetry_number": 2}, "cyclo[OSiH2OSiH2OSiH2]": {"spin": "singlet", "reacting_bonds": ["Si–O 1.64 Å, order 1.11"], "charges_e": ["Si +0.51"], "dipole_D": 0.0, "symmetry_number": 6}, "MoH(OSiH2OSiH2OSiH3)Cp2": {"spin": "singlet", "reacting_bonds": ["Mo–O 2.08 Å, order 0.57", "Si–H 1.48 Å, order 0.93"], "charges_e": ["Mo +0.51", "Si +0.38"], "dipole_D": 6.36, "symmetry_number": 1}}, "the_parted_bond_in_the_product": "Mo–H 3.89 Å, order 0.00", "reaction_enthalpy_at_298_K_kJ_mol": {"ωB97M-V": 76.3, "PW6B95-D3(BJ)": 71.2, "PBE0-D3(BJ)": 76.7, "r²SCAN-D4": 73.1, "range": "5.5 kJ/mol, 7% of their mean size", "signs": "agree"}, "of_which_zero_point_kJ_mol": 3.7, "reaction_entropy_at_298_K_J_mol_K": -155.3, "ωB97M-V_reaction_free_energy_at_1_bar_kJ_mol": {"100 °C": 135.1, "200 °C": 151.6, "300 °C": 168.1, "400 °C": 184.5}, "paths": [{"whole_spin": "singlet", "tries": 184, "path": "The lowest found. A lower one may exist.", "stages": [{"saddle_between": "the reactants' complex and the product, by descents on the potential, whose saddle is like this one", "imaginary_mode_cm-1": "443i", "enthalpy_over_the_free_reactants_at_298_K_kJ_mol": {"ωB97M-V": 199.3, "PW6B95-D3(BJ)": 183.9, "PBE0-D3(BJ)": 190.2, "r²SCAN-D4": 188.4, "range": "15.4 kJ/mol, 8% of their mean size", "signs": "agree"}, "of_which_zero_point_kJ_mol": 0.4, "entropy_at_298_K_J_mol_K": -170.8, "parting": ["Mo–H 2.32 Å, order 0.24", "Si–O 1.75 Å, order 0.74"], "forming": ["Mo–O 2.55 Å, order 0.17", "Si–H 1.59 Å, order 0.69"], "other_bonds_between_the_two": ["Mo–Si 3.42 Å, order 0.14"], "charge_on_the_first_reactants_atoms_e": 0.49, "structure_Å": "Mo 0.00 0.00 0.00; C 1.58 -1.66 0.03; H 1.54 -2.49 0.74; C 2.17 -0.37 0.23; H 2.75 -0.07 1.10; C 1.96 0.42 -0.95; H 2.34 1.42 -1.14; C 1.25 -0.40 -1.89; H 0.95 -0.12 -2.89; C 1.02 -1.66 -1.27; H 0.42 -2.46 -1.69; C -0.08 2.00 0.95; H 0.46 2.87 0.58; C -1.44 1.66 0.64; H -2.10 2.19 -0.05; C -1.79 0.52 1.40; H -2.72 -0.04 1.31; C -0.68 0.12 2.19; H -0.65 -0.74 2.86; C 0.38 1.05 1.92; H 1.34 1.07 2.42; H -1.14 -1.97 0.46; H -0.49 0.90 -1.28; O -3.98 -0.76 -3.08; Si -2.55 -0.15 -2.59; H -1.55 -0.24 -3.69; H -2.76 1.28 -2.25; O -1.99 -0.95 -1.28; Si -2.27 -2.50 -0.53; H -1.41 -3.69 -0.83; H -3.25 -2.55 0.61; O -3.43 -2.97 -1.74; Si -4.58 -2.23 -2.57; H -5.79 -1.94 -1.76; H -4.97 -3.01 -3.77"}]}], "rates": {"°C": [100, 200, 300, 400], "log10_rate_constant_cm3_per_molecule_and_s": {"ωB97M-V": [-43.3, -37.3, -33.4, -30.6], "PW6B95-D3(BJ)": [-41.1, -35.6, -32.0, -29.4], "PBE0-D3(BJ)": [-42.0, -36.3, -32.5, -29.9], "r²SCAN-D4": [-41.7, -36.1, -32.4, -29.7], "range": [2.2, 1.7, 1.4, 1.2]}, "ωB97M-V_log10_chance_per_collision": [-33.7, -27.7, -23.8, -21.1], "ωB97M-V_limited_at_300_°C_by": "a saddle", "ωB97M-V_tunnelling_factor_at_the_highest_saddle": [1.1, 1.1, 1.1, 1.0]}, "doubts": ["Some of these results are doubtful; see the notes after them."], "notes_on_the_results": {"doubts": ["On the potential the singlet saddle's descent towards the products stops in a strained form, about 76 kJ/mol over them. The way between the two wasn't sought, so the barrier may be higher."]}, "run_times": ["search over shapes, conformers and spins, with the learned potential OrbMol-v2, 2 runs (12 to 23 atoms): 23 to 127 s each on 4 vCPUs (Intel Xeon).", "ωB97X-D3(BJ) relaxations and vibrations, and single points in four functionals, in PySCF, 2 runs (12 to 23 atoms): 376 to 2,501 s each on 8 vCPUs (AMD EPYC).", "search over shapes, conformers and spins, with the learned potential OrbMol-v2 (35 atoms): 718 s on 16 vCPUs (AMD EPYC).", "ωB97X-D3(BJ) relaxations and vibrations, and single points in four functionals, in PySCF (35 atoms): 16,637 s on 32 vCPUs (AMD EPYC).", "search for a reaction's path, with the learned potential OrbMol-v2, 2 runs (35 atoms): 1,553 to 3,587 s each on 16 vCPUs (AMD EPYC, Intel Xeon).", "ωB97X-D3(BJ) saddle search and vibrations, and single points in four functionals, in PySCF (35 atoms): 6,075 s on 32 vCPUs (AMD EPYC)."]}